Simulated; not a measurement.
{"formula": "ZnZrO3", "space_group": "R-3c", "property": "pair of antisites", "of": {"defect": "Zn and Zr on each other's sites", "charge": 0}, "method": {"name": "r²SCAN supercell, relaxed in a fixed cell", "program": "dft", "known_error": "It wasn't checked against measurement; in our tests larger cells changed it by up to 0.52 eV, and may change it by more where the two atoms aren't neighbours or leave their sites."}, "notes": ["Only the neutral defect was calculated, though in a crystal with a gap a charged one may cost less.", "The remaining notes are on the crystal's structure and ground state.", "The gap in r²SCAN is typically 20 to 30% too narrow, by our tests."], "structure": {"cell": {"a": 5.346, "c": 14.573}, "sites": [["Zn", "6a", 0, 0, 0.25], ["Zr", "6b", 0, 0, 0], ["O", "18e", 0.3575, 0, 0.25]], "relaxed_in": "r²SCAN", "starting_structure": "a guess, made by putting other elements into a known structure and scaling its cell"}, "values": {"energy_to_exchange_two_nearby_atoms_eV": null}, "ground_state": {"method": "r²SCAN", "program": "dft", "energy_above_hull_meV_per_atom": 98, "magnetic_order": "none"}, "notes_on_the_results": {"notes": ["Its energy isn't settled. Of the 13 atoms over 5.3 Å away, it moves 2 by more than the 0.5 Å that is allowed. The largest such move is Zn's 0.70 Å, so the supercell may be too small for it, or the crystal unstable. The crystal itself has a lower form, into which the defect lets it relax. With both atoms back on their own sites, the supercell of 80 atoms relaxes to 5 meV per atom under the crystal, or 0.44 eV in all. There Zn has moved furthest, by 0.62 Å, and to within 0.1 Å the space group is R3c. In a supercell of 80 atoms that repeats every 10.7 Å, the calculation gave 0.31 eV for the exchange of Zn–Zr (3.64 Å). The swap is set against the supercell relaxed without it, which lies 0.44 eV under the undistorted crystal. A lone swap's energy in this crystal may be very different, so nothing here counts as a value. A learned potential (PET-OMat) finds the crystal itself ready to distort, as DFT does, so DFT started from the undistorted crystal. Other minima weren't looked for, and one may be lower."]}, "run_times": {"this_property": ["The learned potential PET-OMat, relaxations of a supercell with an antisite pair (80 atoms, 2 defect positions): 55 s on 16 vCPUs (AMD EPYC).", "r²SCAN relaxation in a fixed cell, 3 runs (80 atoms, 9 k-points): from 32 s (6 steps) to 69 s (9 steps) on 16 vCPUs, summing to 2.3 min.", "r²SCAN single point, 6 runs (80 atoms): from 16 s (16 k-points) to 40 s (9 k-points, spin-polarised) on 16 vCPUs (AMD EPYC), summing to 2.8 min.", "r²SCAN single point, 2 runs (10 atoms): 7 s (128 k-points) and 7 s (72 k-points) on 4 vCPUs (AMD EPYC).", "Together these used 96 vCPU-minutes.", "Its runs, timed or not, include those on the perfect crystal."]}}